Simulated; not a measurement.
{"material": "Pnma SrTa₂O₆(100) on P-4m2 Ga₂AsP(100) [zincblende (110)]", "family": "junctions of semiconductors and insulators", "design": {"substrate": "Ga2AsP", "film": "SrTa2O6", "fit": 1}, "method": "One abrupt interface between two stoichiometric slabs in vacuum, at 0 K, with the film strained to the substrate. Indices are on the axes of each space group's standard setting. Each crystal was relaxed beforehand in r²SCAN+rVV10 in VASP. The learned potential PET-MAD ranked its faces and endings, and with D3 chose the arrangement, and but for magnetic metals and some other magnets set the film's thinning and inner displacements and each slab's far face, which DFT holds as they are. r²SCAN+rVV10 in our DFT code (PAW, 480 eV, dipole correction) relaxed up to 6 Å on each side of the interface, and the same atoms of each slab alone, for up to three pairs of endings. The values are those of the pair with the highest work of separation less the cost of its two cuts, which is the potential's less what the bare slabs gain in DFT. Band edges are those of the unstrained bulk crystals in HSE06, plus any spin–orbit shift from r²SCAN in VASP, lined up by the atoms' potentials in each slab's middle, and followed to the interface along any field there.", "check_against_measurements": {"summary": "The valence offsets were compared with published measurements on 103 pairs, whatever face was measured, and the conduction offsets on 40, many of them derived from measured gaps. They were 0.91 and 0.93 eV off (root mean square). Half of the valence offsets were within 0.38 eV, but 19 missed by over 1 eV, and the worst by 3.9 eV. Sorted afterwards, those with a face that is said to be made neutral by a partly filled plane, or with a warning of a field, did no better than predicting no change, and those with a gap of over 6 eV were about 1.2 eV off. The work and the dipole are unchecked. About a fifth of the library was added after this comparison: most of its magnets, ordered alloys and semimetals, every crystal of over 24 atoms, and those with Pr, Nd or a noble gas.", "properties": {"valence offset": {"bar": "missed, with a mean error in a change of 0.92 eV, against a bar of 0.35 and 1.76 for predicting no change", "least_change_taken_as_resolved": "0.95 eV"}, "conduction offset": {"bar": "missed, with a mean error in a change of 0.70 eV, against a bar of 0.35 and 1.42 for predicting no change", "least_change_taken_as_resolved": "0.95 eV"}}}, "warnings": ["Under this face, Ga₂AsP's ordered cell has planes with unlike shares of As and P, where a random alloy's are alike. So its bare levels and the values belong to this ordering and ending, and needn't be the alloy's.", "Ga₂AsP is a small ordered cell, which stands for a crystal whose mixed atoms are usually disordered. Its gap and band edges may differ from a random one's by a few tenths of an eV.", "Only those faces of SrTa₂O₆ that have small cells were tried, so it may have one of lower energy.", "Nothing tests how far the two crystals would react in time, or whether this interface could be grown. Other faces, endings or oxygen contents can give very different values."], "caution": "Some of these results are doubtful; see the notes after them.", "substrate": {"formula": "Ga2AsP", "space_group": "P-4m2", "lattice_lengths_A": [3.912, 3.912, 5.561], "face": "(100)", "cells_in_the_ending": 1, "outer_planes_before_relaxing": "GaP, GaAs at 2.0 Å", "on_the_relaxed_bare_face": "each element's outermost atom lies at a depth of 0.0 Å for P, 0.5 Å for Ga and 2.1 Å for As", "hse06_gap_eV": 1.76, "r2scan_rvv10_gap_without_spin_orbit_coupling_eV": 1.45, "spin_orbit_coupling_included": true, "bare_ionisation_energy_eV": 5.4, "bare_electron_affinity_eV": 3.64}, "film": {"formula": "SrTa2O6", "space_group": "Pnma", "lattice_lengths_A": [11.004, 7.622, 5.608], "face": "(100)", "cells_in_the_ending": 1, "outer_planes_before_relaxing": "SrO₂, Ta₂O₂ at 1.3 Å, O₂ at 2.1 Å, O₂ at 2.9 Å", "on_the_relaxed_bare_face": "each element's outermost atom lies at a depth of 0.0 Å for O, 0.4 Å for Sr and 1.6 Å for Ta", "note": "The lattice lengths are the unstrained crystal's, and the bare levels the strained film's.", "hse06_gap_eV": 4.8, "r2scan_rvv10_gap_without_spin_orbit_coupling_eV": 3.81, "spin_orbit_coupling_included": true, "bare_ionisation_energy_eV": 7.99, "bare_electron_affinity_eV": 3.19}, "fit": "1 cell of SrTa₂O₆(100) on 2 of Ga₂AsP(100), with [001] along [001], in 43.5 Å² and 120 atoms; the film is strained by +2.7% and −0.8% in the plane and +0.0% along its normal", "values": {"valence_offset_eV": -4.52, "conduction_offset_eV": -1.47, "work_of_separation_J_per_m2": 1.06, "shortest_distance_across_A": 2.02, "interface_dipole_eV": -1.92, "alignment": "staggered (type II), with the lower conduction edge in SrTa₂O₆ and the higher valence edge in Ga₂AsP"}, "standard_errors": {"valence_offset_eV": 0.2, "conduction_offset_eV": 0.2, "interface_dipole_eV": 0.2}, "definitions": {"valence_offset_eV": "The film's valence edge less the substrate's.", "conduction_offset_eV": "The film's conduction edge less the substrate's.", "work_of_separation_J_per_m2": "The energy to part the interface into two relaxed slabs, with the film still strained.", "shortest_distance_across_A": "The shortest distance between an atom of the substrate and one of the film.", "interface_dipole_eV": "How far joining raises the film's levels against the substrate's, from where a common vacuum level puts them.", "standard_errors": "Rough allowances for tied endings, a field in a slab, charge in r²SCAN's bands or a semimetal's gap on the k-mesh. They aren't statistical, and leave out the method's own error."}, "search": ["the learned potential PET-MAD, with D3's dispersion, relaxed 32 placings of 2 pairs of endings, and has a work of separation of 1.11 J/m² for this one", "Ga₂AsP ends, before relaxing and in one cell of its face, in GaP, GaAs at 2.0 Å", "SrTa₂O₆ ends, before relaxing and in one cell of its face, in SrO₂, Ta₂O₂ at 1.3 Å, O₂ at 2.1 Å, O₂ at 2.9 Å", "Ga₂AsP's indices are on its ordered cell's axes, and its (100) is the (110) face of its parent zincblende"], "other_endings": ["in the same DFT with Ga₂AsP ending in GaAs, GaP at 2.0 Å, which ranks 0.13 J/m² behind: valence offset −4.49 eV, conduction offset −1.45 eV, dipole −1.88 eV and work of separation 0.92 J/m², with a bare ionisation energy of 5.38 eV for Ga₂AsP and O–Ga nearest across (its joined cell's furthest atom, of O, moved 0.56 Å; less sure, for charge in r²SCAN's own bands)"], "bonding": "shortest distance across 2.02 Å (O–Ga, the film's atom first); contacts within 1.17 times their covalent radii and 0.7 Å of both atoms' shortest: O–Ga 4.6 per nm² at 2.02–2.03 Å, Sr–P 2.3 per nm² at 2.94 Å", "structure": {"cell_A": [[0.0, 5.561, 0.0], [-7.824, 0.0, 0.0], [0.0, 0.0, 60.48]], "symbols": "Ga As Ga P Ga As Ga P Ga As Ga P Ga As Ga P Ga As Ga P Ga As Ga P Ga As Ga P Ga As Ga P Ga As Ga P Ga As Ga P Ga As Ga P Ga As Ga P O O Sr O Ta Ta O O O O O O Ta Ta O Sr O O O O Sr O Ta Ta O O O O O O Ta Ta O Sr O O O O Sr O Ta Ta O O O O O O Ta Ta O Sr O O O O Sr O Ta Ta O O O O O O Ta Ta O Sr O O", "substrate_atoms": 48, "positions_from_the_learned_potential_A": [[-1.96, 4.55, 8.42], [-3.91, 0.17, 7.69], [-3.91, 1.43, 9.81], [-1.95, 2.78, 9.96], [-1.95, 4.15, 11.91], [-3.91, 0.04, 11.85], [-3.91, 1.44, 13.84], [-1.96, 2.78, 13.84], [-1.96, 4.12, 15.79], [-3.91, 0.0, 15.79], [-3.91, 1.44, 17.75], [-1.96, 2.78, 17.75], [-1.96, 4.12, 19.7], [-3.91, 0.0, 19.7], [-3.91, 1.44, 21.66], [-1.96, 2.78, 21.66], [-1.96, 4.12, 23.62], [-3.91, 0.0, 23.62], [-3.92, 1.43, 25.6], [-1.96, 2.78, 25.54], [-1.97, 4.09, 27.53], [-3.91, 5.54, 27.55], [-3.83, 1.61, 29.35], [-1.97, 2.99, 29.56], [-5.87, 4.55, 8.42], [-7.82, 0.17, 7.69], [-7.82, 1.43, 9.81], [-5.86, 2.78, 9.96], [-5.86, 4.15, 11.91], [-7.82, 0.04, 11.85], [0.0, 1.44, 13.84], [-5.87, 2.78, 13.84], [-5.87, 4.12, 15.79], [0.0, 0.0, 15.79], [0.0, 1.44, 17.75], [-5.87, 2.78, 17.75], [-5.87, 4.12, 19.7], [0.0, 0.0, 19.7], [0.0, 1.44, 21.66], [-5.87, 2.78, 21.66], [-5.87, 4.12, 23.62], [0.0, 0.0, 23.62], [-0.01, 1.43, 25.6], [-5.87, 2.78, 25.55], [-5.88, 4.11, 27.52], [-0.02, 5.54, 27.55], [-0.11, 1.62, 29.35], [-5.88, 2.79, 29.43], [-3.74, 1.88, 52.79], [-0.13, 1.89, 52.78], [-1.94, 3.42, 52.36], [-5.84, 0.68, 51.32], [-3.89, 1.05, 51.21], [-7.71, 1.05, 51.22], [-1.94, 1.32, 50.9], [-0.32, 4.72, 50.83], [-3.58, 4.69, 50.83], [-7.41, 2.19, 49.72], [-4.3, 2.17, 49.71], [-5.87, 4.4, 49.06], [-4.03, 3.98, 49.06], [-0.14, 3.95, 49.05], [-1.96, 3.51, 48.91], [-5.87, 1.21, 47.88], [-3.67, 5.42, 47.77], [-0.24, 5.43, 47.77], [-4.16, 2.97, 47.24], [-7.6, 2.97, 47.24], [-1.96, 1.63, 47.06], [-5.87, 4.93, 46.07], [-3.84, 4.4, 45.93], [-7.7, 4.44, 45.94], [-1.97, 4.05, 45.9], [-0.38, 0.65, 45.16], [-3.57, 0.66, 45.16], [-7.48, 3.44, 44.33], [-4.29, 3.43, 44.34], [-5.88, 1.27, 43.59], [-3.78, 1.66, 43.55], [-7.75, 1.62, 43.56], [-1.96, 2.15, 43.43], [-5.87, 4.41, 42.43], [-3.68, 0.19, 42.26], [-0.24, 0.19, 42.25], [-4.15, 2.65, 41.73], [-7.59, 2.65, 41.74], [-1.96, 4.0, 41.56], [-5.88, 0.69, 40.57], [-4.05, 1.19, 40.44], [-0.08, 1.23, 40.43], [-1.95, 1.57, 40.4], [-0.35, 4.97, 39.66], [-3.55, 4.98, 39.65], [-7.46, 2.2, 38.84], [-4.26, 2.19, 38.83], [-5.87, 4.35, 38.09], [-4.0, 4.01, 38.06], [-0.14, 3.96, 38.05], [-1.97, 3.47, 37.92], [-5.87, 1.21, 36.94], [-3.68, 5.43, 36.75], [-0.24, 5.43, 36.76], [-4.16, 2.98, 36.19], [-7.6, 2.97, 36.19], [-1.97, 1.64, 36.13], [-5.87, 4.9, 35.06], [-3.82, 4.43, 34.95], [-7.7, 4.45, 34.96], [-1.96, 4.08, 34.93], [-0.36, 0.7, 34.25], [-3.6, 0.72, 34.26], [-7.54, 3.64, 33.19], [-4.23, 3.66, 33.19], [-5.9, 1.53, 32.88], [-3.93, 1.78, 32.75], [-0.12, 1.78, 32.74], [-1.99, 2.14, 32.68], [-5.9, 4.87, 31.56], [-3.94, 0.8, 31.16], [-0.02, 0.8, 31.16]], "relaxed_positions_A": [[-1.96, 4.55, 8.42], [-3.91, 0.17, 7.69], [-3.91, 1.43, 9.81], [-1.95, 2.78, 9.96], [-1.95, 4.15, 11.91], [-3.91, 0.04, 11.85], [-3.91, 1.44, 13.84], [-1.96, 2.78, 13.84], [-1.96, 4.12, 15.79], [-3.91, 0.0, 15.79], [-3.91, 1.44, 17.75], [-1.96, 2.78, 17.75], [-1.96, 4.12, 19.7], [-3.91, 0.0, 19.7], [-3.91, 1.44, 21.66], [-1.96, 2.78, 21.66], [-1.96, 4.12, 23.62], [-3.91, 0.0, 23.62], [-3.92, 1.43, 25.58], [-1.96, 2.77, 25.56], [-1.96, 4.08, 27.53], [-3.9, 5.54, 27.55], [-3.8, 1.61, 29.34], [-1.96, 3.01, 29.6], [-5.87, 4.55, 8.42], [-7.82, 0.17, 7.69], [-7.82, 1.43, 9.81], [-5.86, 2.78, 9.96], [-5.86, 4.15, 11.91], [-7.82, 0.04, 11.85], [0.0, 1.44, 13.84], [-5.87, 2.78, 13.84], [-5.87, 4.12, 15.79], [0.0, 0.0, 15.79], [0.0, 1.44, 17.75], [-5.87, 2.78, 17.75], [-5.87, 4.12, 19.7], [0.0, 0.0, 19.7], [0.0, 1.44, 21.66], [-5.87, 2.78, 21.66], [-5.87, 4.12, 23.62], [0.0, 0.0, 23.62], [0.0, 1.43, 25.58], [-5.87, 2.78, 25.56], [-5.87, 4.11, 27.53], [-0.02, 5.53, 27.55], [-0.12, 1.61, 29.32], [-5.87, 2.75, 29.46], [-3.74, 1.91, 52.78], [-0.13, 1.92, 52.77], [-1.94, 3.44, 52.35], [-5.84, 0.71, 51.31], [-3.89, 1.08, 51.2], [-7.71, 1.07, 51.21], [-1.94, 1.35, 50.89], [-0.32, 4.74, 50.82], [-3.59, 4.72, 50.82], [-7.41, 2.22, 49.71], [-4.3, 2.19, 49.7], [-5.87, 4.43, 49.05], [-4.03, 4.01, 49.05], [-0.14, 3.97, 49.04], [-1.97, 3.53, 48.9], [-5.87, 1.24, 47.87], [-3.67, 5.45, 47.76], [-0.24, 5.46, 47.76], [-4.16, 3.0, 47.23], [-7.6, 3.0, 47.23], [-1.96, 1.65, 47.05], [-5.87, 4.96, 46.06], [-3.84, 4.42, 45.92], [-7.7, 4.47, 45.93], [-1.97, 4.08, 45.89], [-0.38, 0.67, 45.15], [-3.57, 0.68, 45.15], [-7.48, 3.47, 44.32], [-4.29, 3.45, 44.33], [-5.88, 1.3, 43.58], [-3.78, 1.69, 43.54], [-7.75, 1.64, 43.55], [-1.96, 2.18, 43.42], [-5.87, 4.44, 42.42], [-3.68, 0.22, 42.25], [-0.24, 0.22, 42.24], [-4.15, 2.68, 41.72], [-7.59, 2.68, 41.73], [-1.96, 4.02, 41.55], [-5.88, 0.72, 40.56], [-4.05, 1.21, 40.43], [-0.08, 1.25, 40.42], [-1.95, 1.6, 40.39], [-0.36, 4.99, 39.65], [-3.55, 5.01, 39.64], [-7.46, 2.23, 38.83], [-4.27, 2.21, 38.82], [-5.87, 4.38, 38.08], [-4.0, 4.04, 38.05], [-0.14, 3.99, 38.04], [-1.97, 3.5, 37.91], [-5.88, 1.24, 36.93], [-3.68, 5.46, 36.74], [-0.24, 5.46, 36.75], [-4.16, 3.01, 36.21], [-7.6, 3.0, 36.21], [-1.97, 1.66, 36.08], [-5.87, 4.92, 35.07], [-3.83, 4.44, 34.92], [-7.7, 4.48, 34.93], [-1.96, 4.09, 34.92], [-0.35, 0.72, 34.25], [-3.62, 0.73, 34.26], [-7.52, 3.65, 33.2], [-4.25, 3.67, 33.2], [-5.9, 1.51, 32.87], [-3.94, 1.78, 32.72], [-0.13, 1.79, 32.71], [-2.0, 2.15, 32.72], [-5.9, 4.89, 31.47], [-3.91, 0.77, 31.17], [-0.06, 0.78, 31.17]], "largest_force_eV_per_A": 0.038}, "notes_on_the_results": {"warnings": ["In r²SCAN's narrower gaps the two crystals' bands overlap, so charge that passes between them may make the offsets too small."]}, "run_times": ["structure search with the learned potential PET-MAD and D3 (120 atoms): 316 s on 16 vCPUs (AMD EPYC).", "r²SCAN+rVV10 potentials and edges of a bulk crystal in our DFT code, 2 runs (4 to 36 atoms): 7 to 10 s each on 16 vCPUs (AMD EPYC, Intel Xeon).", "HSE06 band edges of a bulk crystal in our DFT code (4 atoms): 6 s on 16 vCPUs (AMD EPYC).", "HSE06 band edges of a bulk crystal in our DFT code (36 atoms): 20 s on 60 vCPUs (AMD EPYC).", "r²SCAN+rVV10 relaxation of a slab in our DFT code, 5 runs (48 to 120 atoms): 25 to 306 s each on 16 vCPUs (AMD EPYC, Intel Xeon).", "r²SCAN+rVV10 single point of a slab in our DFT code, 5 runs (48 to 120 atoms): 38 to 293 s each on 16 vCPUs (AMD EPYC, Intel Xeon)."]}